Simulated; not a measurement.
{"step": "SiBr3Cl* → SiBr2Cl* + Br*", "face": "hexagonal MoSi₂(10-11)", "method": "r²SCAN+rVV10 single points in two plane-wave PAW programs, our DFT code and VASP 6.6.1 (at 600 eV, mostly on its GW or hard potentials, with real-space projectors and from a rough start in RPBE), on a saddle and the minima on its two sides, as rev-vdW-DF2 made them from a learned potential's path. They share the slab of 60 atoms, the k-mesh and the smearing. Both values are without spin, so that they can be compared. rev-vdW-DF2 found no moment at the saddle, though r²SCAN may have a lower, magnetic state. The minima needn't be the lowest states of the reactants and products, and a star marks what is adsorbed. This tests the programs, and says nothing of the functional's own error.", "bonded": {"before": "no bond to the slab", "top": "Br to 1 Mo and 1 Si", "after": "Si to 1 Si; Br to 1 Mo and 1 Si"}, "top_above_the_minimum_before_it_eV": {"our DFT code": 0.628, "VASP": 0.637, "difference": "0.009 eV, 1.4% of their mean size"}, "top_above_the_minimum_after_it_eV": {"our DFT code": 1.709, "VASP": 1.708, "difference": "0.001 eV, 0.1% of their mean size"}, "run_times": ["r²SCAN+rVV10 single point on a slab in our DFT code, with a search for lower electronic states, 3 runs (65 atoms): 144 to 302 s each on 16 vCPUs (AMD EPYC, Intel Xeon)."]}